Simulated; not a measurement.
{"material": "P4mm PbTiO₃(100) on R-3m Bi₂Te₂Se(0001)", "family": "junctions of semiconductors and insulators", "design": {"substrate": "Bi2Te2Se", "film": "PbTiO3", "fit": 1}, "method": "One abrupt interface between two stoichiometric slabs in vacuum, at 0 K, with the film strained to the substrate. Indices are on the axes of each space group's standard setting. Each crystal was relaxed beforehand in r²SCAN+rVV10 in VASP. The learned potential PET-MAD ranked its faces and endings, and with D3 chose the arrangement, and but for magnetic metals and some other magnets set the film's thinning and inner displacements and each slab's far face, which DFT holds as they are. r²SCAN+rVV10 in our DFT code (PAW, 480 eV, dipole correction) relaxed up to 6 Å on each side of the interface, and the same atoms of each slab alone, for up to three pairs of endings. The values are those of the pair with the highest work of separation less the cost of its two cuts, which is the potential's less what the bare slabs gain in DFT. Band edges are those of the unstrained bulk crystals in HSE06, plus any spin–orbit shift, lined up by the atoms' potentials in each slab's middle, and followed to the interface along any field there. The spin–orbit shifts of Bi₂Te₂Se and PbTiO₃ are HSE06's own, on that build. They're how far the whole zone's edges move, against the mean potential, when the coupling is turned on.", "check_against_measurements": {"summary": "The valence offsets were compared with published measurements on 103 pairs, whatever face was measured, and the conduction offsets on 40, many of them derived from measured gaps. They were 0.91 and 0.93 eV off (root mean square). Half of the valence offsets were within 0.38 eV, but 19 missed by over 1 eV, and the worst by 3.9 eV. Sorted afterwards, those with a face that is said to be made neutral by a partly filled plane, or with a warning of a field, did no better than predicting no change, and those with a gap of over 6 eV were about 1.2 eV off. The work and the dipole are unchecked. About a fifth of the library was added after this comparison: most of its magnets, ordered alloys and semimetals, every crystal of over 24 atoms, and those with Pr, Nd or a noble gas.", "properties": {"valence offset": {"bar": "missed, with a mean error in a change of 0.92 eV, against a bar of 0.35 and 1.76 for predicting no change", "least_change_taken_as_resolved": "0.95 eV"}, "conduction offset": {"bar": "missed, with a mean error in a change of 0.70 eV, against a bar of 0.35 and 1.42 for predicting no change", "least_change_taken_as_resolved": "0.95 eV"}}}, "known_limit": "Our DFT code often warns that a k-mesh, which is shifted off Γ, lacks the crystal's symmetry. For 107 bulk crystals with that warning, the HSE06 gaps were within 0.1 eV of VASP's. Its effect on the slabs is untested.", "warnings": ["Nothing tests how far the two crystals would react in time, or whether this interface could be grown. Other faces, endings or oxygen contents can give very different values."], "caution": "Some of these results are doubtful; see the notes after them.", "substrate": {"formula": "Bi2Te2Se", "space_group": "R-3m", "lattice_lengths_A": [4.306, 4.306, 30.945], "face": "(0001)", "cells_in_the_ending": 1, "outer_planes_before_relaxing": "Te, Bi at 1.8 Å", "on_the_relaxed_bare_face": "each element's outermost atom lies at a depth of 0.0 Å for Te, 1.8 Å for Bi and 3.6 Å for Se", "hse06_gap_eV": 0.24, "r2scan_rvv10_gap_without_spin_orbit_coupling_eV": 0.54, "spin_orbit_coupling_included": true, "bare_ionisation_energy_eV": 5.41, "bare_electron_affinity_eV": 5.17}, "film": {"formula": "PbTiO3", "space_group": "P4mm", "lattice_lengths_A": [3.895, 3.895, 4.133], "face": "(100)", "cells_in_the_ending": 1, "outer_planes_before_relaxing": "TiO₂, PbO at 1.9 Å", "on_the_relaxed_bare_face": "each element's outermost atom lies at a depth of 0.0 Å for O, 0.3 Å for Ti and 2.0 Å for Pb", "note": "The lattice lengths are the unstrained crystal's, and the bare levels the strained film's.", "hse06_gap_eV": 2.84, "r2scan_rvv10_gap_without_spin_orbit_coupling_eV": 2.0, "spin_orbit_coupling_included": true, "bare_ionisation_energy_eV": 6.27, "bare_electron_affinity_eV": 3.42}, "fit": "2 cells of PbTiO₃(100) on 2 of Bi₂Te₂Se(0001), with [001] along [1-210], in 32.1 Å² and 80 atoms; the film is strained by +4.2% and −4.3% in the plane and +0.6% along its normal", "values": {"valence_offset_eV": -0.37, "conduction_offset_eV": 2.23, "work_of_separation_J_per_m2": 0.38, "shortest_distance_across_A": 3.27, "interface_dipole_eV": 0.49, "alignment": "straddling (type I), with the lower conduction edge in Bi₂Te₂Se and the higher valence edge in Bi₂Te₂Se"}, "standard_errors": {}, "definitions": {"valence_offset_eV": "The film's valence edge less the substrate's.", "conduction_offset_eV": "The film's conduction edge less the substrate's.", "work_of_separation_J_per_m2": "The energy to part the interface into two relaxed slabs, with the film still strained.", "shortest_distance_across_A": "The shortest distance between an atom of the substrate and one of the film.", "interface_dipole_eV": "How far joining raises the film's levels against the substrate's, from where a common vacuum level puts them."}, "search": ["the learned potential PET-MAD, with D3's dispersion, relaxed 32 placings of 2 pairs of endings, and has a work of separation of 0.43 J/m² for this one", "Bi₂Te₂Se ends, before relaxing and in one cell of its face, in Te, Bi at 1.8 Å", "PbTiO₃ ends, before relaxing and in one cell of its face, in TiO₂, PbO at 1.9 Å"], "other_endings": ["in the same DFT with PbTiO₃ ending in PbO, TiO₂ at 1.9 Å, which ranks 0.08 J/m² behind: valence offset +0.06 eV, conduction offset +2.66 eV, dipole −0.22 eV and work of separation 0.30 J/m², with a bare ionisation energy of 5.12 eV for PbTiO₃ and O–Te nearest across (its joined cell's furthest atom, of Pb, moved 0.19 Å)"], "bonding": "shortest distance across 3.27 Å (Ti–Te, the film's atom first); contacts within 1.17 times their covalent radii and 0.7 Å of both atoms' shortest: Ti–Te 6.2 per nm² at 3.27–3.28 Å", "structure": {"cell_A": [[4.306, 0.0, 0.0], [0.0, 7.459, 0.0], [0.0, 0.0, 61.44]], "symbols": "Te Bi Se Bi Te Te Bi Se Bi Te Te Bi Se Bi Te Te Bi Se Bi Te Te Bi Se Bi Te Te Bi Se Bi Te Pb O Ti O O Pb O Ti O O Pb O Ti O O Pb O Ti O O Pb O Ti O O Pb O Ti O O Pb O Ti O O Pb O Ti O O Pb O Ti O O Pb O Ti O O", "substrate_atoms": 30, "positions_from_the_learned_potential_A": [[0.01, 0.0, 6.55], [2.16, 1.25, 8.31], [0.0, 2.49, 10.16], [4.31, 0.0, 11.99], [2.15, 1.24, 13.75], [0.0, 2.49, 16.86], [4.31, 0.0, 18.61], [2.15, 1.24, 20.46], [4.31, 2.49, 22.31], [2.15, 3.73, 24.07], [2.15, 1.24, 27.17], [4.31, 2.49, 28.93], [4.26, 0.01, 30.78], [2.18, 1.21, 32.61], [4.25, 2.47, 34.37], [2.16, 3.73, 6.55], [0.01, 4.98, 8.31], [2.16, 6.22, 10.16], [2.15, 3.73, 11.99], [4.31, 4.97, 13.75], [2.15, 6.22, 16.86], [2.15, 3.73, 18.61], [4.31, 4.97, 20.46], [2.15, 6.22, 22.31], [4.31, 7.46, 24.07], [0.0, 4.97, 27.17], [2.15, 6.22, 28.93], [2.19, 3.73, 30.77], [4.26, 4.93, 32.61], [2.19, 6.2, 34.34], [0.7, 0.66, 54.89], [3.58, 2.52, 54.87], [3.17, 2.53, 53.02], [1.41, 2.52, 53.05], [3.66, 0.66, 52.97], [0.85, 0.67, 50.99], [3.56, 2.52, 51.01], [3.18, 2.54, 49.05], [1.42, 2.48, 49.06], [3.62, 0.66, 49.05], [0.88, 0.7, 47.09], [3.56, 2.51, 47.09], [3.18, 2.54, 45.14], [1.42, 2.48, 45.14], [3.62, 0.66, 45.13], [0.88, 0.7, 43.18], [3.56, 2.51, 43.18], [3.18, 2.53, 41.23], [1.43, 2.52, 41.24], [3.63, 0.66, 41.23], [0.92, 0.67, 39.14], [3.51, 2.52, 39.24], [3.18, 2.53, 37.38], [1.44, 2.53, 37.38], [3.55, 0.65, 37.18], [0.7, 4.39, 54.89], [3.58, 6.25, 54.87], [3.17, 6.26, 53.02], [1.41, 6.25, 53.05], [3.66, 4.39, 52.97], [0.85, 4.4, 50.99], [3.56, 6.25, 51.01], [3.18, 6.27, 49.05], [1.42, 6.21, 49.06], [3.62, 4.39, 49.05], [0.88, 4.43, 47.09], [3.56, 6.24, 47.09], [3.18, 6.27, 45.14], [1.42, 6.21, 45.14], [3.62, 4.39, 45.13], [0.88, 4.43, 43.18], [3.56, 6.24, 43.18], [3.18, 6.26, 41.24], [1.43, 6.25, 41.22], [3.62, 4.39, 41.23], [0.93, 4.39, 39.12], [3.52, 6.26, 39.27], [3.15, 6.26, 37.42], [1.39, 6.26, 37.51], [3.55, 4.41, 37.19]], "relaxed_positions_A": [[0.01, 0.0, 6.55], [2.16, 1.25, 8.31], [0.0, 2.49, 10.16], [4.31, 0.0, 11.99], [2.15, 1.24, 13.75], [0.0, 2.49, 16.86], [4.31, 0.0, 18.61], [2.15, 1.24, 20.46], [4.31, 2.49, 22.31], [2.15, 3.73, 24.07], [2.15, 1.24, 27.17], [4.31, 2.49, 28.93], [4.28, 0.0, 30.78], [2.2, 1.21, 32.63], [4.3, 2.47, 34.38], [2.16, 3.73, 6.55], [0.01, 4.98, 8.31], [2.16, 6.22, 10.16], [2.15, 3.73, 11.99], [4.31, 4.97, 13.75], [2.15, 6.22, 16.86], [2.15, 3.73, 18.61], [4.31, 4.97, 20.46], [2.15, 6.22, 22.31], [4.31, 7.46, 24.07], [0.0, 4.97, 27.17], [2.15, 6.22, 28.93], [2.18, 3.73, 30.77], [4.27, 4.93, 32.62], [2.17, 6.19, 34.36], [0.69, 0.66, 54.93], [3.57, 2.52, 54.92], [3.16, 2.52, 53.07], [1.39, 2.51, 53.09], [3.65, 0.66, 53.01], [0.84, 0.67, 51.04], [3.54, 2.52, 51.05], [3.17, 2.54, 49.1], [1.41, 2.48, 49.1], [3.61, 0.66, 49.1], [0.86, 0.7, 47.14], [3.54, 2.51, 47.14], [3.17, 2.54, 45.18], [1.41, 2.48, 45.18], [3.61, 0.66, 45.18], [0.86, 0.7, 43.22], [3.54, 2.51, 43.22], [3.17, 2.53, 41.29], [1.42, 2.52, 41.28], [3.61, 0.66, 41.26], [0.93, 0.66, 39.19], [3.5, 2.52, 39.28], [3.18, 2.52, 37.45], [1.44, 2.52, 37.44], [3.56, 0.65, 37.2], [0.69, 4.39, 54.93], [3.57, 6.25, 54.92], [3.16, 6.25, 53.07], [1.39, 6.24, 53.09], [3.65, 4.38, 53.01], [0.84, 4.4, 51.04], [3.54, 6.25, 51.05], [3.17, 6.27, 49.1], [1.41, 6.21, 49.1], [3.61, 4.39, 49.1], [0.86, 4.43, 47.14], [3.54, 6.24, 47.14], [3.17, 6.27, 45.18], [1.41, 6.21, 45.18], [3.61, 4.39, 45.18], [0.86, 4.43, 43.22], [3.54, 6.24, 43.22], [3.17, 6.26, 41.29], [1.42, 6.25, 41.26], [3.61, 4.39, 41.26], [0.93, 4.39, 39.18], [3.52, 6.25, 39.31], [3.16, 6.25, 37.48], [1.41, 6.25, 37.54], [3.56, 4.4, 37.2]], "largest_force_eV_per_A": 0.044}, "notes_on_the_results": {"warnings": ["Spin–orbit coupling may close or invert Bi₂Te₂Se's gap, so its edges may be out by a few tenths of an eV.", "In the slab of PbTiO₃, the elements' potentials have shifted from the bulk's by amounts that differ by 0.37 eV, and their mean places its edges.", "The comparison with measurements had no search of the whole zone, and took every spin–orbit shift from r²SCAN, so it doesn't test how the edges of Bi₂Te₂Se and PbTiO₃ are found here."]}, "run_times": ["structure search with the learned potential PET-MAD and D3 (80 atoms): 189 s on 16 vCPUs (AMD EPYC).", "r²SCAN+rVV10 potentials and edges of a bulk crystal in our DFT code, 2 runs (5 atoms): 4 to 8 s each on 16 vCPUs (AMD EPYC).", "HSE06 band edges of a bulk crystal in our DFT code, 2 runs (5 atoms): 10 s each on 16 vCPUs (AMD EPYC).", "r²SCAN+rVV10 relaxation of a slab in our DFT code, 5 runs (30 to 80 atoms): 33 to 547 s each on 16 vCPUs (Intel Xeon).", "r²SCAN+rVV10 single point of a slab in our DFT code, 5 runs (30 to 80 atoms): 51 to 421 s each on 16 vCPUs (Intel Xeon).", "HSE06 band edges of Bi₂Te₂Se, at listed points and over the zone, in our DFT code (5 atoms): 17 s on 16 vCPUs (Intel Xeon).", "HSE06 band edges of Bi₂Te₂Se over the zone, without and with spin–orbit coupling, each started from r²SCAN, in our DFT code (5 atoms): 172 s on 16 vCPUs (Intel Xeon).", "HSE06 band edges of PbTiO₃, at listed points and over the zone, in our DFT code (5 atoms): 12 s on 16 vCPUs (AMD EPYC).", "HSE06 band edges of PbTiO₃ over the zone, without and with spin–orbit coupling, each started from r²SCAN, in our DFT code (5 atoms): 39 s on 16 vCPUs (Intel Xeon)."]}